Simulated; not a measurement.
{"formula": "IrAgB", "space_group": "Fdd2", "property": "Bader charges", "method": {"name": "r²SCAN, with Bader's analysis of the density", "program": "our DFT code", "known_error": "In our tests on over 100 crystals, our DFT code's and VASP's mean charges of an element differed by 0.01 e in the median, and by about 0.3 e at most, in perchlorates, where our DFT code's match a calculation with all the electrons."}, "notes": ["A Bader charge is not an oxidation state: in a salt it's usually smaller, and in an alloy it also counts how the atoms share the space.", "Our own script averages the atoms' charges, and gives any maximum of the density on a bond between two like atoms of a non-metal or metalloid to those atoms.", "Electrons between the atoms, as in an electride, count as an atom's unless the density has a maximum there.", "The values leave out spin–orbit coupling."], "structure": {"cell": {"a": 9.22, "b": 10.322, "c": 6.638}, "sites": [["Ir", "16b", 0.0035, 0.1352, 0], ["Ag", "16b", 0.1024, 0.1137, 0.6073], ["B", "16b", 0.0744, 0.2455, 0.2559]], "relaxed_in": "r²SCAN", "starting_structure": "a guess, made by putting other elements into another crystal's structure, and relaxing or resizing it with learned potentials"}, "values": {"mean_charges_e": {"Ir": -0.45, "Ag": 0.24, "B": 0.21}, "mean_basin_volumes_Å3": {"Ir": 17.0, "Ag": 15.6, "B": 6.9}}, "ground_state": {"method": "r²SCAN", "program": "our DFT code", "energy_above_hull_meV_per_atom": 39, "magnetic_order": "none"}, "run_times": {"this_property": ["Our DFT code, r²SCAN single point with Bader charges (12 atoms, 576 k-points): 98 s on 4 vCPUs (Intel Xeon)."]}}